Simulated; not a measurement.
{"formula": "Li4(O2)9", "space_group": "P2_1/c", "property": "effective masses", "method": {"name": "r²SCAN without spin–orbit coupling or phonons, as the bare bands' conductivity masses, averaged over each edge's carriers at 300 K", "program": "The DFT code and BoltzTraP2 26.3.1", "known_error": "We have no test on magnets or on bands as narrow as its electrons' and holes', whose masses depend strongly on the functional, and whose real carriers often hop as small polarons."}, "notes": ["A carrier's mass is the harmonic mean over directions.", "The distance to the next band is the least at one k-point, among the states within 0.1 eV of the edge.", "A density-of-states mass is that of one band with both spins which would hold as many carriers.", "The moments are held in their order, which a real crystal may have lost at 300 K. Another order, even of nearly the same energy, can halve or double a heavy mass.", "Coordinates of k are in the reciprocal axes of the conventional cell.", "The remaining notes are on the crystal's structure and ground state.", "Where the moments lie on non-metals, the gap in r²SCAN can be far narrower than a hybrid functional's.", "r²SCAN can choose the wrong magnetic order, or give one to a crystal that really has none."], "caution": "Some of these results are doubtful; see the notes after them.", "values": {"electron_mass_mₑ": 9.9, "electron_masses_by_direction_mₑ": {"at 3° from a": 4.7, "along b": 16, "at 3° from the normal to the ab plane": 37}, "electron_density_of_states_mass_mₑ": 6.2, "effective_density_of_conduction_states_at_300_K_per_cm3": 3.9e+20, "conduction_bottom_at": "zone-boundary point k = (0.5, 0, 0)", "distance_to_the_next_conduction_band_of_its_spin_eV": 0.0, "distance_to_the_conduction_bottom_of_the_other_spin_eV": "over 5", "hole_mass_mₑ": 8.6, "hole_masses_by_direction_mₑ": {"at 23° from [101]": 5.0, "at 24° from [10−1]": 9.8, "along b": 21}, "hole_density_of_states_mass_mₑ": 6.0, "effective_density_of_valence_states_at_300_K_per_cm3": 3.7e+20, "valence_top_at": "near k = (0.05, 0.03, −0.46)", "distance_to_the_next_valence_band_of_its_spin_eV": 0.0, "distance_to_the_valence_top_of_the_other_spin_eV": 0.54}, "structure": {"cell": {"a": 4.718, "b": 12.468, "c": 11.308, "beta": 110.67}, "sites": [["Li", "4e", 0.0414, 0.1179, 0.1938], ["Li", "4e", 0.2861, 0.5498, 0.0978], ["O", "4e", -0.0723, 0.2148, 0.4844], ["O", "4e", 0.1924, 0.767, 0.9542], ["O", "4e", 0.051, 0.4984, 0.4571], ["O", "4e", 0.1318, 0.0035, 0.4191], ["O", "4e", 0.2751, 0.4557, 0.8487], ["O", "4e", 0.335, 0.6207, 0.2688], ["O", "4e", 0.2349, 0.1839, 0.8022], ["O", "4e", 0.4156, 0.1309, 0.7739], ["O", "4e", 0.4091, 0.1483, 0.148]], "relaxed_in": "r²SCAN", "starting_structure": "a guess, made by putting other elements into another crystal's structure, and relaxing or resizing it with learned potentials"}, "ground_state": {"method": "r²SCAN", "program": "dft", "energy_above_hull_meV_per_atom": 93, "magnetic_order": "ferromagnetic", "kind_of_order_is_decided_in_this_method": false}, "notes_on_the_results": {"notes": ["Electrons, whose edge lies at the zone-boundary point k = (0.5, 0, 0): 4.74 mₑ at 3° from a, 15.6 along b and 36.8 at 3° from the normal to the ab plane, with a harmonic mean of 9.92. Their density-of-states mass, that of one band with both spins which would hold as many carriers as all their valleys do, is 6.19 mₑ. At the edge's own wavevector, the next band of its spin lies 0.08 eV higher. Among the states within 0.1 eV of the edge, that vertical distance falls to zero. The other spin's edge lies about 5.50 eV higher.", "The gap of these bands, 0.19 eV, is well under HSE06's, 0.94, so their edges may be other states than the real ones, or have other shapes.", "The remaining notes are on the crystal's structure and ground state.", "The crystal's relaxation moved far from the starting structure.", "The magnetic order is undecided, since the lowest states are too close to rank with confidence.", "The gap depends on the order: in r²SCAN and on the same k-points, another state, with opposed spins and no net moment, has a gap that is 0.20 eV wider."]}, "run_times": {"this_property": ["r²SCAN single point with band energies, 6 runs (44 atoms, 90 k-points, spin-polarised): from 34 s (bands at 33 k-points) to 2.6 min (bands at 320 k-points) on 16 vCPUs (AMD EPYC), summing to 9.7 min.", "BoltzTraP2, band interpolation and Boltzmann transport (44 atoms, 16 bands, 312 irreducible k-points): 5 s on 4 vCPUs (AMD EPYC).", "Together these used 2.6 vCPU-hours."]}}